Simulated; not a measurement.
{"property": "segregation of a dopant, solute or vacancy to a planar fault", "host": "Ta", "host_structure": "bcc", "fault": "coherent twin boundary on (1 1 2)", "guest": "Bi on a site of Ta", "series": ["Guests on sites of Ta at the coherent twin boundary on (1 1 2) in bcc Ta"], "definition": "A segregation energy is that of the cell with the guest at a site, less that with it at the reference, 8.8 Å from the fault's middle. A negative one means that the fault binds the guest. The crystal is mirrored across the boundary. As the clean fault relaxed, its two sides moved 0.5 Å sideways from the ideal structure's.", "method": "r²SCAN, with plane waves and PAW, in a fixed periodic cell of 156 sites, in which the faults lie 18 Å apart and the guest 9.3 Å from its images. The learned potential PET-MAD, which knows no charge, relaxed 15 starts, with the guest or its neighbours pushed off each site. r²SCAN relaxed every atom, from each ideal site, keeping each start's symmetry, with each grain's centre held sideways. The plane waves faded out smoothly about a cutoff of 330 eV, with Gaussian smearing of 0.2 eV, and energies are taken to zero width. It was relaxed on 4×4×1 k-points, and its energy is on 7×6×2 (generalised). The DFT code's search for lower electronic states ran on each final structure, on the coarser mesh, and included magnetic ones. PBEsol and RPBE repeated the main sites as single points on r²SCAN's structures, at 300 and 300 eV. The structures were scaled by 0.993 for PBEsol and 1.010 for RPBE, which brings the pure host to that functional's own volume. There is no spin–orbit coupling, and no vibration or temperature. Neighbours are listed out to 3.49 Å, or to 1.22 times the nearest one's distance if that is more.", "known_errors": "These segregation energies haven't been checked against measurements. Wider or longer cells, or denser k-meshes, moved the energies of ten substitutional solutes in nonmagnetic elemental metals by 0.005 eV (5%) on average, and at most by 0.02. Larger cells weren't tried in compounds. A search with three times the starts and no symmetry changed one of 13 cases drawn at random, none of them an interstitial, by over 0.01 eV. That was Ni in TiN, by 0.06, which can leave its site in several directions. A metal's expansion is an estimate, corrected by the finer mesh's stress and a guessed stiffness, and can differ by 0.05 Å from its relaxed structure's.", "doubts": ["Some of these results are doubtful; see the notes after them."], "segregation_energy_on_the_site_nearest_the_fault's_middle_eV": {"r2SCAN": -0.047, "PBEsol": -0.087, "RPBE": -0.071}, "agreement": "The methods agree on the sign. They span 0.04, or 59% of their mean size.", "sites": [{"height_ang": -0.67, "segregation_energy_eV": {"r2SCAN": -0.047, "PBEsol": -0.087, "RPBE": -0.071}, "r2SCAN": {"without_the_guest": {"neighbours_ang": "1 Ta at 2.810, 2 Ta at 2.856, 2 Ta at 2.862, 1 Ta at 2.909, 4 Ta at 3.054, 1 Ta at 3.258, 2 Ta at 3.385", "bader_charge_e": 0.02}, "neighbours_ang": "2 Ta at 2.929, 2 Ta at 2.936, 1 Ta at 2.967, 1 Ta at 2.974, 2 Ta at 3.091, 2 Ta at 3.141, 1 Ta at 3.249, 2 Ta at 3.369", "move_off_the_site_ang": 0.08, "bader_charge_e": -0.85, "segregation_on_the_coarser_mesh_eV": -0.041}}, {"height_ang": -2.08, "segregation_energy_eV": {"r2SCAN": 0.072, "PBEsol": 0.049, "RPBE": 0.034}, "r2SCAN": {"without_the_guest": {"neighbours_ang": "1 Ta at 2.810, 1 Ta at 2.824, 2 Ta at 2.843, 2 Ta at 2.856, 2 Ta at 2.862, 1 Ta at 3.281, 2 Ta at 3.289, 2 Ta at 3.385", "bader_charge_e": -0.04}, "neighbours_ang": "3 Ta at 2.929, 1 Ta at 2.942, 1 Ta at 2.950, 1 Ta at 2.955, 2 Ta at 2.972, 1 Ta at 3.227, 2 Ta at 3.285, 2 Ta at 3.439", "move_off_the_site_ang": 0.09, "bader_charge_e": -0.88, "segregation_on_the_coarser_mesh_eV": 0.09}}, {"height_ang": -3.38, "segregation_energy_eV": {"r2SCAN": 0.158}, "r2SCAN": {"without_the_guest": {"neighbours_ang": "2 Ta at 2.843, 3 Ta at 2.862, 2 Ta at 2.868, 1 Ta at 2.909, 1 Ta at 3.258, 2 Ta at 3.289, 2 Ta at 3.301, 1 Ta at 3.318", "bader_charge_e": 0.02}, "neighbours_ang": "3 Ta at 2.951, 3 Ta at 2.971, 1 Ta at 2.992, 1 Ta at 3.030, 2 Ta at 3.277, 1 Ta at 3.300, 3 Ta at 3.334", "move_off_the_site_ang": 0.02, "bader_charge_e": -0.85, "segregation_on_the_coarser_mesh_eV": 0.17}}, {"height_ang": -7.44, "segregation_energy_eV": {"r2SCAN": -0.032}, "r2SCAN": {"without_the_guest": {"neighbours_ang": "7 Ta at 2.862, 1 Ta at 2.866, 3 Ta at 3.302, 3 Ta at 3.309", "bader_charge_e": 0.0}, "neighbours_ang": "2 Ta at 2.969, 4 Ta at 2.975, 2 Ta at 2.986, 5 Ta at 3.323, 1 Ta at 3.336", "move_off_the_site_ang": 0.01, "bader_charge_e": -0.85, "segregation_on_the_coarser_mesh_eV": -0.025}}, {"height_ang": -8.79, "role": "the reference", "stands_at_eV": 0.0, "r2SCAN": {"without_the_guest": {"neighbours_ang": "8 Ta at 2.862, 6 Ta at 3.307", "bader_charge_e": 0.0}, "neighbours_ang": "6 Ta at 2.971, 2 Ta at 2.981, 6 Ta at 3.324", "move_off_the_site_ang": 0.0, "bader_charge_e": -0.85}}], "relaxation_volume_at_the_reference_from_the_cell's_pressure_r2SCAN_ang3": 5.9, "clean_fault_r2SCAN": {"energy_mJ_per_m2": 255, "expansion_along_the_normal_ang": 0.04, "volume_for_each_site_ang3": 18.09}, "perfect_crystal_r2SCAN": {"space_group": "Im-3m (229)", "unstrained_cell_to_which_the_indices_refer": {"a_ang": 3.305, "b_ang": 3.305, "c_ang": 3.305, "alpha": 90.0, "beta": 90.0, "gamma": 90.0}, "bulk_modulus_at_fixed_shape_and_sites_GPa": 200}, "structures_r2SCAN": {"about": "The atoms are those nearest the guest, in Å from it, with z along the fault's normal.", "cell_ang": [[0.0, -9.348, 0.0], [8.587, 4.674, 0.0], [0.0, 0.0, 35.15]], "at_a_height_of_-0.67_ang": ["Bi 0.000 0.000 0.000", "Ta -0.507 0.000 2.885", "Ta -2.929 0.000 0.059", "Ta 0.913 -2.415 -1.397", "Ta 0.913 2.415 -1.397", "Ta -1.055 0.000 -2.773", "Ta 2.971 0.000 0.119", "Ta -1.410 2.345 1.437", "Ta -1.410 -2.345 1.437", "Ta 1.525 -2.344 1.430", "Ta 1.525 2.344 1.430", "Ta 1.859 0.000 -2.665", "Ta -1.994 2.356 -1.351", "Ta -1.994 -2.356 -1.351", "Ta 2.392 0.000 2.887", "Ta -3.374 0.000 2.830", "Ta 3.742 -2.342 -1.318", "Ta 3.742 2.342 -1.318", "Ta -0.054 -2.350 -4.032", "Ta -0.054 2.350 -4.032", "Ta 0.022 4.674 0.059", "Ta -3.871 0.000 -2.656", "Ta 0.434 -2.331 4.140", "Ta 0.434 2.331 4.140", "Ta -4.240 2.333 1.435", "Ta -4.240 -2.333 1.435"], "at_the_reference": ["Bi 0.000 0.000 0.000", "Ta 2.970 0.000 -0.001", "Ta -2.970 0.000 0.001", "Ta 0.994 -2.421 -1.408", "Ta -0.994 2.421 1.408", "Ta 0.994 2.421 -1.408", "Ta -0.994 -2.421 1.408", "Ta 0.987 0.000 2.813", "Ta -0.987 0.000 -2.813", "Ta 1.921 -2.346 1.363", "Ta -1.921 2.346 -1.363", "Ta 1.921 2.346 1.363", "Ta -1.921 -2.346 -1.363", "Ta 1.916 0.000 -2.718", "Ta -1.916 0.000 2.718", "Ta 0.000 -4.674 0.000", "Ta 3.815 0.000 2.711", "Ta -3.815 0.000 -2.711", "Ta -3.826 2.342 1.350", "Ta 3.826 -2.342 -1.350", "Ta -3.826 -2.342 1.350", "Ta 3.826 2.342 -1.350", "Ta 0.007 -2.344 4.069", "Ta -0.007 -2.344 -4.069", "Ta 0.007 2.344 4.069", "Ta -0.007 2.344 -4.069"]}, "notes_on_the_results": {"doubts": ["The two farthest sites differ by 0.032 eV, or 20% of the largest energy near the fault, so the reference is that uncertain."]}, "run_times": ["r²SCAN relaxation of the perfect crystal, in the DFT code (1 atoms): 18 s on 8 vCPUs (AMD EPYC).", "a search of a boundary's structures on the learned potential PET-MAD (26 atoms): 58 s on 16 vCPUs (AMD EPYC).", "r²SCAN relaxation of a fault, with single points of it and of the perfect crystal, in the DFT code, in which at least one calculation stopped for want of memory (26 atoms): 2,275 s on 16 vCPUs (AMD EPYC).", "a search of a guest's sites and forms on the learned potential PET-MAD (156 atoms): 31 s on 16 vCPUs (AMD EPYC).", "r²SCAN runs of the wide cell without a guest, in the DFT code, 2 runs (156 atoms): 641 to 1,662 s each on 16 vCPUs (AMD EPYC, Intel Xeon).", "r²SCAN relaxation and single point of a guest at one site, in the DFT code, 5 runs (156 atoms): 2,081 to 4,068 s each on 32 vCPUs (AMD EPYC, AMD EPYC 9755, Intel Xeon).", "PBEsol search for the perfect crystal's volume, in the DFT code (1 atoms): 7 s on 8 vCPUs (AMD EPYC).", "PBEsol single points on r²SCAN's structures, in the DFT code, 3 runs (156 atoms): 1,838 to 4,035 s each on 16 vCPUs (AMD EPYC 9755, Intel Xeon 6975P-C, Intel Xeon Platinum 8488C).", "RPBE search for the perfect crystal's volume, in the DFT code (1 atoms): 6 s on 8 vCPUs (AMD EPYC).", "RPBE single points on r²SCAN's structures, in the DFT code, 3 runs (156 atoms): 2,102 to 4,486 s each on 16 vCPUs (Intel Xeon, Intel Xeon 6975P-C)."]}